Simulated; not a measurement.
{"material": "I4/mcm Mo₂B(101) on Pnma YFeO₃(001)", "family": "metals on semiconductors and insulators", "design": {"substrate": "YFeO3", "film": "Mo2B", "fit": 1}, "method": "One abrupt interface between two stoichiometric slabs in vacuum, at 0 K, with the film strained to the substrate. Indices are on the axes of each space group's standard setting. Each crystal was relaxed beforehand in r²SCAN+rVV10 in VASP. The learned potential PET-MAD ranked its faces and endings, and with D3 chose the arrangement, and but for magnetic metals and some other magnets set the film's thinning and inner displacements and each slab's far face, which DFT holds as they are. r²SCAN+rVV10 in our DFT code (PAW, 480 eV, dipole correction) relaxed up to 6 Å on each side of the interface, and the same atoms of each slab alone, for up to three pairs of endings. The values are those of the pair with the highest work of separation less the cost of its two cuts, which is the potential's less what the bare slabs gain in DFT. Band edges are those of the unstrained bulk crystals in HSE06, plus any spin–orbit shift from r²SCAN in VASP, lined up by the atoms' potentials in each slab's middle, and followed to the interface along any field there.", "check_against_measurements": {"summary": "The barriers were compared with published measurements on 249 pairs, whatever face was measured and with a pair's two barriers related by its measured gap, and were 0.45 eV off for electrons and 0.53 for holes (root mean square), with the largest misses on wide gaps. Their differences between two substrates under one metal beat predicting none, though for electrons only narrowly without the gaps of over 5 eV, but those between two metals on one substrate didn't: they were 0.44 eV off against 0.38, though 70% of those measured at 0.2 eV or more had the right sign. The works were compared with those of 62 pairs, mostly from liquid drops on ceramics or glass and then raised by 28% (the median by which the solid metals' calculated surface energies exceed their liquids' measured surface tensions), and were 0.76 J/m² too high on average, most of all on nitrides, SiC and diamond, and their differences were worse than predicting none (1.04 against 0.54 J/m²). The dipole is unchecked. Where two metals' barriers were calculated to differ by 0.65 eV or more, the measured difference was typically a third of that, so a ranking of metals is the calculation's, and may not hold in real contacts. The 25 electron barriers that were calculated at 0.6 eV or less, with 1.5 eV or more for holes, were 0.5 eV too low on average. About a fifth of the library was added after this comparison: most of its magnets, ordered alloys and semimetals, every crystal of over 24 atoms, and those with Pr, Nd or a noble gas. Eleven electron barriers with those metals, seven of them Cr's, were then 0.77 eV off, or 0.43 without Cr on BN, which was 2.2 eV too low. Three more were stopped unfinished.", "properties": {"electron barrier": {"bar": "missed, with an error in a change of substrate of 0.63 eV, against a bar of 0.40 and 1.31 for predicting no change", "least_change_taken_as_resolved": "0.65 eV"}, "hole barrier": {"bar": "missed, with an error in a change of substrate of 0.80 eV, against a bar of 0.40 and 1.71 for predicting no change", "least_change_taken_as_resolved": "0.8 eV"}}, "failed": {"a barrier's change between two metals on one substrate": "an error of 0.44 eV, against a bar of 0.40 and 0.38 for predicting no change", "work of separation": "an error in a change of 1.04 J/m², against a bar of 0.45 and 0.54 for predicting no change"}}, "known_limit": "Against measurements of liquid metals on crystals with a gap, this method's works of separation did worse than predicting no change. They are those of ideal, clean faces, and can be many times the measured ones, above all on diamond, SiC and nitrides.", "warnings": ["HSE06 can miss a magnet's gap by over 1 eV. It makes those of iron(III)'s and chromium(III)'s oxides too wide, and those of manganese(II)'s compounds too narrow.", "Nothing tests how far the two crystals would react in time, or whether this interface could be grown. Other faces, endings or oxygen contents can give very different values."], "caution": "Some of these results are doubtful; see the notes after them.", "substrate": {"formula": "YFeO3", "space_group": "Pnma", "lattice_lengths_A": [5.588, 7.568, 5.253], "face": "(001)", "cells_in_the_ending": 1, "outer_planes_before_relaxing": "O₂, O at 0.4 Å, Y₂Fe₂ at 1.0 Å, O at 1.6 Å", "on_the_relaxed_bare_face": "each element's outermost atom lies at a depth of 0.0 Å for O, 0.7 Å for Y and 1.3 Å for Fe", "space_group_note": "The group is that without the spins. The cell was relaxed in a magnetic order of lower symmetry.", "hse06_gap_eV": 3.63, "r2scan_rvv10_gap_without_spin_orbit_coupling_eV": 1.64, "spin_orbit_coupling_included": false, "bare_ionisation_energy_eV": 6.49, "bare_electron_affinity_eV": 2.86}, "film": {"formula": "Mo2B", "space_group": "I4/mcm", "lattice_lengths_A": [5.533, 5.533, 4.753], "face": "(101)", "cells_in_the_ending": 1, "outer_planes_before_relaxing": "MoB, Mo at 0.6 Å, MoB at 1.9 Å, Mo at 2.4 Å", "on_the_relaxed_bare_face": "each element's outermost atom lies at a depth of 0.0 Å for Mo and 0.3 Å for B", "note": "The lattice lengths are the unstrained crystal's, and the bare levels the strained film's.", "bare_work_function_eV": 4.09}, "fit": "2 cells of Mo₂B(101) on 1 of YFeO₃(001), with [010] along [100], in 42.3 Å² and 132 atoms; the film is strained by +3.7% and +1.0% in the plane and −1.5% along its normal", "values": {"electron_barrier_eV": 0.89, "hole_barrier_eV": 2.74, "work_of_separation_J_per_m2": 2.73, "shortest_distance_across_A": 1.99, "interface_dipole_eV": 0.34}, "standard_errors": {"electron_barrier_eV": 0.2, "hole_barrier_eV": 0.2, "interface_dipole_eV": 0.2}, "definitions": {"electron_barrier_eV": "The substrate's conduction edge less the Fermi level.", "hole_barrier_eV": "The Fermi level less the substrate's valence edge.", "work_of_separation_J_per_m2": "The energy to part the interface into two relaxed slabs, with the film still strained.", "shortest_distance_across_A": "The shortest distance between an atom of the substrate and one of the film.", "interface_dipole_eV": "How far joining raises the film's levels against the substrate's, from where a common vacuum level puts them.", "standard_errors": "Rough allowances for tied endings, a field in a slab, charge in r²SCAN's bands or a semimetal's gap on the k-mesh. They aren't statistical, and leave out the method's own error."}, "search": ["the learned potential PET-MAD, with D3's dispersion, relaxed 32 placings, and has a work of separation of 2.55 J/m² for this one", "YFeO₃ ends, before relaxing and in one cell of its face, in O₂, O at 0.4 Å, Y₂Fe₂ at 1.0 Å, O at 1.6 Å", "Mo₂B ends, before relaxing and in one cell of its face, in MoB, Mo at 0.6 Å, MoB at 1.9 Å, Mo at 2.4 Å", "the potential has no spin, and was given Ga in place of Fe"], "other_endings": [], "bonding": "shortest distance across 1.99 Å (Mo–O, the film's atom first); contacts within 1.17 times their covalent radii and 0.7 Å of both atoms' shortest: Mo–O 11.8 per nm² at 1.99–2.20 Å, B–Y 2.4 per nm² at 2.97 Å", "magnetism": ["bulk YFeO₃ is antiferromagnetic, with 4.0 µB on Fe, which came lowest from 4 collinear starts in VASP's r²SCAN before it was relaxed, by 82 meV for each magnetic atom; longer and non-collinear orders weren't tried, and the real crystal's may differ", "in our DFT code's spheres, which differ from VASP's, its magnetic atoms nearest the interface have 3.2 to 3.5 µB on Fe, against 3.6 µB on Fe at the bare face; inside the slab they have 3.8 µB on Fe", "YFeO₃'s cells are counted as magnetic ones, and its slab's moments needn't cancel", "YFeO₃'s edges leave out spin–orbit coupling", "with spins started as in the bulk, the joined cell has 0.5 µB, and its parts 0.0"], "moments_of_the_structures_atoms_bohr_magnetons": [-0.17, 0.17, -0.0, -0.0, 3.62, -3.62, 0.0, 0.0, 0.04, -0.04, -0.07, 0.07, -0.0, -0.0, -3.76, 3.76, -0.0, 0.0, -0.01, 0.01, 0.0, -0.0, -0.0, 0.0, 3.78, -3.78, -0.0, -0.0, 0.01, -0.01, -0.01, 0.01, -0.0, 0.0, -3.79, 3.79, 0.0, -0.0, -0.01, 0.01, 0.01, -0.01, 0.0, -0.0, 3.79, -3.79, -0.0, 0.0, 0.01, -0.01, -0.01, 0.01, -0.0, 0.0, -3.79, 3.79, 0.0, -0.0, -0.01, 0.02, 0.01, -0.01, 0.0, -0.0, 3.79, -3.79, -0.0, 0.0, -0.01, -0.01, -0.01, 0.02, 0.03, 0.0, -3.75, 3.76, 0.0, -0.03, -0.04, -0.02, 0.02, -0.06, -0.06, -0.01, 3.23, -3.5, -0.0, -0.11, -0.11, 0.03, 0.09, 0.0, 0.15, 0.01, -0.0, 0.02, 0.0, -0.0, 0.01, -0.0, 0.0, 0.01, 0.0, -0.0, -0.0, 0.02, -0.0, -0.02, -0.05, 0.0, -0.03, 0.09, 0.0, 0.14, 0.01, -0.0, 0.02, 0.0, -0.0, 0.01, -0.0, 0.0, 0.0, 0.01, 0.0, 0.02, -0.0, -0.0, 0.01, 0.03, 0.01, 0.01], "structure": {"cell_A": [[5.588, 0.0, 0.0], [0.0, 7.568, 0.0], [0.0, 0.0, 50.4]], "symbols": "O O O Y Fe Fe Y O O O O O O Y Fe Fe Y O O O O O O Y Fe Fe Y O O O O O O Y Fe Fe Y O O O O O O Y Fe Fe Y O O O O O O Y Fe Fe Y O O O O O O Y Fe Fe Y O O O O O O Y Fe Fe Y O O O O O O Y Fe Fe Y O O O Mo B Mo Mo B Mo Mo B Mo Mo B Mo Mo B Mo Mo B Mo Mo B Mo Mo B Mo Mo B Mo Mo B Mo Mo B Mo Mo B Mo Mo B Mo Mo B Mo", "substrate_atoms": 90, "positions_from_the_learned_potential_A": [[1.86, 3.61, 7.54], [1.86, 0.18, 7.54], [0.15, 5.67, 7.99], [2.99, 1.89, 8.3], [0.19, 7.55, 8.43], [0.19, 3.8, 8.43], [2.46, 5.68, 8.36], [5.29, 1.89, 8.6], [3.95, 4.16, 9.36], [3.95, 7.19, 9.36], [1.1, 4.12, 10.1], [1.1, 7.22, 10.1], [2.59, 1.89, 10.43], [5.21, 5.67, 10.82], [2.82, 7.56, 10.99], [2.82, 3.79, 10.99], [0.39, 1.89, 11.09], [3.02, 5.68, 11.53], [4.48, 3.34, 12.01], [4.48, 0.44, 12.01], [1.7, 3.35, 12.59], [1.7, 0.43, 12.59], [0.22, 5.68, 13.01], [3.19, 1.89, 13.5], [0.0, 0.0, 13.6], [0.0, 3.78, 13.6], [2.4, 5.68, 13.7], [5.37, 1.89, 14.18], [3.89, 4.21, 14.61], [3.89, 7.14, 14.61], [1.09, 4.21, 15.21], [1.09, 7.14, 15.21], [2.58, 1.89, 15.64], [5.2, 5.68, 16.12], [2.79, 0.0, 16.22], [2.79, 3.78, 16.22], [0.39, 1.89, 16.32], [3.01, 5.68, 16.8], [4.5, 3.35, 17.23], [4.5, 0.43, 17.23], [1.7, 3.35, 17.84], [1.7, 0.43, 17.84], [0.22, 5.68, 18.27], [3.19, 1.89, 18.75], [0.0, 0.0, 18.85], [0.0, 3.78, 18.85], [2.4, 5.68, 18.95], [5.37, 1.89, 19.43], [3.89, 4.21, 19.86], [3.89, 7.14, 19.86], [1.09, 4.21, 20.47], [1.09, 7.14, 20.47], [2.58, 1.89, 20.89], [5.2, 5.68, 21.38], [2.79, 0.0, 21.48], [2.79, 3.78, 21.48], [0.39, 1.89, 21.58], [3.01, 5.68, 22.06], [4.5, 3.35, 22.48], [4.5, 0.43, 22.48], [1.7, 3.35, 23.09], [1.7, 0.43, 23.09], [0.22, 5.68, 23.52], [3.19, 1.89, 24.0], [0.0, 0.0, 24.1], [0.0, 3.78, 24.1], [2.4, 5.68, 24.2], [5.37, 1.89, 24.68], [3.88, 4.22, 25.09], [3.92, 7.14, 25.25], [1.15, 4.22, 25.67], [1.08, 7.14, 25.73], [2.6, 1.85, 26.16], [5.19, 5.62, 26.54], [2.77, 7.54, 26.83], [2.79, 3.74, 26.71], [0.38, 1.79, 26.8], [3.03, 5.68, 27.44], [4.59, 3.43, 27.46], [4.43, 0.64, 28.19], [1.65, 3.29, 28.25], [1.59, 0.45, 28.29], [0.23, 5.7, 28.76], [2.88, 1.74, 29.58], [0.08, 7.51, 29.51], [5.47, 3.88, 29.03], [2.35, 5.35, 29.61], [0.79, 3.51, 30.64], [3.84, 3.79, 29.99], [3.17, 7.15, 30.57], [1.75, 5.09, 42.86], [3.43, 3.38, 42.58], [4.37, 5.77, 42.41], [5.37, 3.55, 41.29], [3.44, 2.16, 41.07], [2.46, 4.29, 40.66], [4.44, 5.69, 39.52], [3.45, 0.29, 39.14], [4.4, 2.62, 38.92], [2.52, 4.12, 37.73], [3.47, 6.36, 37.44], [5.32, 4.82, 37.16], [4.4, 2.54, 35.97], [3.46, 4.84, 35.72], [4.42, 7.03, 35.38], [5.27, 4.69, 34.2], [3.47, 3.04, 33.84], [2.59, 5.37, 33.57], [4.41, 6.99, 32.27], [3.43, 1.81, 32.4], [4.61, 3.65, 31.93], [4.54, 1.31, 42.86], [0.64, 7.17, 42.58], [1.58, 1.99, 42.41], [2.58, 7.33, 41.29], [0.65, 5.95, 41.07], [5.26, 0.51, 40.66], [1.65, 1.91, 39.52], [0.66, 4.08, 39.14], [1.6, 6.41, 38.92], [5.32, 0.34, 37.73], [0.68, 2.58, 37.44], [2.52, 1.04, 37.16], [1.61, 6.3, 35.95], [0.66, 1.05, 35.74], [1.63, 3.26, 35.38], [2.47, 0.89, 34.23], [0.66, 6.83, 33.86], [5.36, 1.58, 33.62], [1.6, 3.14, 32.47], [0.65, 5.64, 32.41], [1.62, 7.56, 31.94]], "relaxed_positions_A": [[1.86, 3.61, 7.54], [1.86, 0.18, 7.54], [0.15, 5.67, 7.99], [2.99, 1.89, 8.3], [0.19, 7.55, 8.43], [0.19, 3.8, 8.43], [2.46, 5.68, 8.36], [5.29, 1.89, 8.6], [3.95, 4.16, 9.36], [3.95, 7.19, 9.36], [1.1, 4.12, 10.1], [1.1, 7.22, 10.1], [2.59, 1.89, 10.43], [5.21, 5.67, 10.82], [2.82, 7.56, 10.99], [2.82, 3.79, 10.99], [0.39, 1.89, 11.09], [3.02, 5.68, 11.53], [4.48, 3.34, 12.01], [4.48, 0.44, 12.01], [1.7, 3.35, 12.59], [1.7, 0.43, 12.59], [0.22, 5.68, 13.01], [3.19, 1.89, 13.5], [0.0, 0.0, 13.6], [0.0, 3.78, 13.6], [2.4, 5.68, 13.7], [5.37, 1.89, 14.18], [3.89, 4.21, 14.61], [3.89, 7.14, 14.61], [1.09, 4.21, 15.21], [1.09, 7.14, 15.21], [2.58, 1.89, 15.64], [5.2, 5.68, 16.12], [2.79, 0.0, 16.22], [2.79, 3.78, 16.22], [0.39, 1.89, 16.32], [3.01, 5.68, 16.8], [4.5, 3.35, 17.23], [4.5, 0.43, 17.23], [1.7, 3.35, 17.84], [1.7, 0.43, 17.84], [0.22, 5.68, 18.27], [3.19, 1.89, 18.75], [0.0, 0.0, 18.85], [0.0, 3.78, 18.85], [2.4, 5.68, 18.95], [5.37, 1.89, 19.43], [3.89, 4.21, 19.86], [3.89, 7.14, 19.86], [1.09, 4.21, 20.47], [1.09, 7.14, 20.47], [2.58, 1.89, 20.89], [5.2, 5.68, 21.38], [2.79, 0.0, 21.48], [2.79, 3.78, 21.48], [0.39, 1.89, 21.58], [3.01, 5.68, 22.06], [4.5, 3.35, 22.48], [4.5, 0.43, 22.48], [1.7, 3.35, 23.09], [1.7, 0.43, 23.09], [0.22, 5.68, 23.52], [3.19, 1.89, 24.0], [0.0, 0.0, 24.1], [0.0, 3.78, 24.1], [2.4, 5.68, 24.2], [5.37, 1.89, 24.68], [3.87, 4.23, 25.07], [3.91, 7.13, 25.23], [1.15, 4.26, 25.66], [1.06, 7.14, 25.76], [2.56, 1.84, 26.14], [5.17, 5.61, 26.56], [2.77, 7.56, 26.88], [2.77, 3.72, 26.71], [0.34, 1.75, 26.83], [3.03, 5.67, 27.46], [4.58, 3.43, 27.46], [4.35, 0.68, 28.15], [1.62, 3.25, 28.25], [1.5, 0.44, 28.38], [0.2, 5.67, 28.81], [2.85, 1.75, 29.5], [-0.1, 7.39, 29.6], [5.46, 3.84, 29.06], [2.35, 5.42, 29.55], [0.81, 3.58, 30.71], [3.77, 3.81, 30.01], [3.3, 7.2, 30.54], [1.77, 5.05, 42.86], [3.45, 3.34, 42.57], [4.39, 5.73, 42.4], [5.39, 3.51, 41.29], [3.46, 2.12, 41.07], [2.48, 4.25, 40.66], [4.46, 5.65, 39.52], [3.47, 0.25, 39.13], [4.41, 2.58, 38.92], [2.54, 4.08, 37.72], [3.49, 6.32, 37.43], [5.33, 4.78, 37.15], [4.44, 2.52, 35.95], [3.49, 4.8, 35.7], [4.45, 6.99, 35.37], [5.31, 4.7, 34.17], [3.5, 3.03, 33.85], [2.61, 5.34, 33.55], [4.5, 6.99, 32.27], [3.45, 1.82, 32.4], [4.57, 3.68, 31.92], [4.56, 1.27, 42.86], [0.66, 7.13, 42.57], [1.6, 1.95, 42.4], [2.59, 7.29, 41.29], [0.67, 5.91, 41.07], [5.28, 0.47, 40.66], [1.67, 1.87, 39.52], [0.68, 4.04, 39.13], [1.62, 6.37, 38.92], [5.33, 0.3, 37.72], [0.7, 2.54, 37.43], [2.54, 1.0, 37.15], [1.64, 6.28, 35.93], [0.69, 1.02, 35.72], [1.66, 3.21, 35.37], [2.53, 0.87, 34.22], [0.71, 6.85, 33.87], [5.39, 1.57, 33.6], [1.63, 3.11, 32.46], [0.7, 5.67, 32.38], [1.73, 7.57, 31.95]], "largest_force_eV_per_A": 0.071}, "notes_on_the_results": {"warnings": ["The Fermi level has reached r²SCAN's own conduction band, whose carriers hold it back, so the barriers are less sure. The edges are read just behind the relaxed atoms.", "The joined cell has rearranged, moving an atom of O in YFeO₃ by 2.1 Å, and another search could end elsewhere.", "The crystals have begun to react or mix, and the values include that. These atoms have lost at least half of their shortest bonds to their own crystal, and are bonded to the other: 1 O of YFeO₃ (from Y to Mo).", "Alone, the slab of YFeO₃ has rearranged, moving an atom of O by 2.6 Å, much as in the joined cell. Its bare levels are that slab's, and the work is measured against it."]}, "run_times": ["structure search with the learned potential PET-MAD and D3 (132 atoms): 229 s on 16 vCPUs (Intel Xeon).", "r²SCAN+rVV10 potentials and edges of a bulk crystal in our DFT code (20 atoms): 20 s on 16 vCPUs (Intel Xeon).", "HSE06 band edges of a bulk crystal in our DFT code (20 atoms): 21 s on 16 vCPUs (AMD EPYC).", "r²SCAN+rVV10 relaxation of a slab in our DFT code (132 atoms): 4,010 s on 16 vCPUs (AMD EPYC).", "r²SCAN+rVV10 single point of a slab in our DFT code (132 atoms): 557 s on 60 vCPUs (AMD EPYC).", "r²SCAN+rVV10 relaxation of a slab in our DFT code, 2 runs (42 to 90 atoms): 39 to 288 s each on 16 vCPUs (AMD EPYC).", "r²SCAN+rVV10 single point of a slab in our DFT code, 2 runs (42 to 90 atoms): 34 to 237 s each on 16 vCPUs (AMD EPYC, Intel Xeon)."]}